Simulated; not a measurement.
{"formula": "Ga2Al2Sb2O9", "space_group": "Pbam", "property": "Bader charges", "method": {"name": "r²SCAN, with Bader's analysis of the density", "program": "our DFT code", "known_error": "In our tests on over 100 crystals, our DFT code's and VASP's mean charges of an element differed by 0.01 e in the median, and by about 0.3 e at most, in perchlorates, where our DFT code's match a calculation with all the electrons."}, "notes": ["Sites are numbered by element in the order of the structure's list, and are given only where an element's atoms differ by 0.05 e or more.", "A Bader charge is not an oxidation state: in a salt it's usually smaller, and in an alloy it also counts how the atoms share the space.", "Our own script averages the atoms' charges, and gives any maximum of the density on a bond between two like atoms of a non-metal or metalloid to those atoms.", "The values leave out spin–orbit coupling.", "The remaining notes are on the crystal's structure and ground state.", "The gap in r²SCAN is typically 20 to 30% too narrow, by our tests."], "values": {"mean_charges_e": {"Ga": 1.99, "Al": 2.59, "Sb": 1.98, "O": -1.46}, "charges_of_unlike_sites_e": {"O1": -1.35, "O2": -1.55, "O3": -1.51, "O4": -1.41}, "mean_basin_volumes_Å3": {"Ga": 8.5, "Al": 3.2, "Sb": 19.0, "O": 13.4}}, "structure": {"cell": {"a": 7.917, "b": 8.019, "c": 5.738}, "sites": [["Ga", "4g", 0.155, 0.3372, 0], ["Al", "4e", 0, 0, 0.2419], ["Sb", "4h", 0.1801, 0.6673, 0.5], ["O", "2c", 0, 0.5, 0], ["O", "4g", 0.1234, 0.904, 0], ["O", "4h", 0.1365, 0.919, 0.5], ["O", "8i", 0.1399, 0.1956, 0.2581]], "relaxed_in": "r²SCAN", "starting_structure": "a guess, made by putting other elements into another crystal's structure, and relaxing or resizing it with learned potentials"}, "ground_state": {"method": "r²SCAN", "program": "our DFT code", "energy_above_hull_meV_per_atom": 0, "magnetic_order": "none"}, "run_times": {"this_property": ["Our DFT code, r²SCAN single point with Bader charges (30 atoms, 120 k-points): 16 s on 16 vCPUs (AMD EPYC)."]}}